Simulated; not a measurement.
{"reaction": "SiHCl3 + GeH3 → SiHCl2 + GeH3Cl", "what": "Abstraction in the gas: GeH3 takes Cl from Si.", "about": "One reaction of two uncharged molecules in the gas. The first is a precursor for atomic layer or chemical vapour deposition, a fragment of one or the product of its earlier exchanges, and the other a co-reactant, etchant, by-product or radical that it may meet. Such reactions run where doses overlap, and are only analogues of those on a surface. The reaction was listed by rule, so the same pair may react faster in another way, and its molecules may never have been made. Each is taken as a monomer, though some, such as BH3 and many of Al's, dimerise. Formulas show which atoms are joined, and no multiple bonds.", "method": {"program": "PySCF 2.15.1, in Gaussian basis sets with density fitting. Elements beyond Kr have scalar-relativistic core potentials, and lighter ones no relativity.", "search": "The learned potential OrbMol-v2 searched each molecule's shapes, conformers and spins. It sought the path from random guesses with the bonds half made, and by drawing the free molecules together, and followed each saddle down on both sides. Isomers of one complex are taken to interconvert freely.", "structures": "The lowest few forms of each molecule and the lowest path's saddles were relaxed in ωB97X-D3(BJ), in def2-TZVP with def2-SVP on C and H. So were that path's intermediates, and the reactants' complex and the deepest one where the potential binds them by over 34 kJ/mol, in one whole spin. That functional also gave the harmonic vibrations (by finite differences), the dipoles, the Mayer bond orders and the Hirshfeld charges, whose free atoms are spherical, spin-restricted Hartree–Fock ones.", "energies": "Single points on those structures in def2-TZVPD, with no counterpoise correction. ωB97M-V is the main method, and each molecule has the spin that is lowest in it. Open shells are unrestricted, and so is a singlet saddle, pair's complex or molecule with a partly filled d shell, where ωB97X-D3(BJ) finds that lower. Those states were tested for stability only in that functional, from which the others start. The d⁰ molecules of Cr, Ru and Os were tested too, unless a doubt says otherwise, but are taken as open shells only where all four functionals prefer that by 8 kJ/mol or more, since exact exchange favours it. Other singlet molecules are restricted and untested. r²SCAN has no exact exchange, and usually puts barriers too low. Spin–orbit coupling is left out, but for the levels of free O, OH and halogen atoms, which are from separate first-order PBE0 runs in our DFT code.", "CCSD(T)": "On restricted Hartree–Fock orbitals with a frozen core, in def2-TZVPP, plus MP2's change on going to def2-QZVPP. It isn't extrapolated to a complete basis. Transition metals' outer s and p shells, and the d shells of Ga to Br and In to I, are correlated in these valence bases with no counterpoise correction, which overbinds their saddles and complexes (by up to 26 kJ/mol, or 39%, in a few tests in MP2).", "thermal_terms": "Ideal gases at 1 bar, of rigid rotors with unscaled harmonic vibrations, each in one conformer. The entropy of modes under about 100 cm⁻¹ is damped by Grimme's formula. All the methods share these terms.", "rates": "Transition-state theory from the free reactants over each saddle, with Eckart's tunnelling. That is in series with their meeting, as hard spheres 5 Å across, and with the products' parting, by detailed balance with such a meeting (or for a single product, with its falling apart at kT/h). They're forward rates, in the limit of high pressure, with any complex in a steady state. An error of 10 kJ/mol changes one eightfold at 300 °C. The shared entropies' error can be tenfold too, and isn't in the spread."}, "known_errors": ["Against measurements on small molecules, ωB97M-V missed three of our five marks. Its reaction enthalpies are off by 7 kJ/mol on average (8%) in 27 cases with no transition metal, which passed, and by 20 (24%) in 14 with one, which missed. Its 16 rates of abstraction are off threefold on average, which passed. Its 12 other rates are off twentyfold, and their changes between like cases by 106%, which missed. The worst are its only two of transition metals: Ti(NMe2)4 with NH3 is ten million times too slow, for no known reason, and Fe(CO)4 with H2, which changes spin, 20,000 times too fast. Its 20 activation energies are off by 7 kJ/mol (42%), which missed. In that order CCSD(T), which lacks that Ti case, is off by 6%, 16%, elevenfold, eightfold and 21%. Four more cases have no calculated rate. Nearly all the rates are of silanes and germanes, and none is of Mo, W, Ru, Rh or Ir, nor of an exchange between centres, a silylation, an addition to an oxo or a transfer of O.", "In 47 random cases with a rate, most of them small, a separate search from other random starts gave one over ten times higher in 1 (2%), by 300,000 times, and over ten times lower in 2.", "DFT refines only the potential's lowest saddle for a stage, unless that fails. "], "molecules": {"SiHCl3": {"spin": "singlet", "reacting_bonds": ["Si–Cl 2.03 Å, order 1.22"], "charges_e": ["Si +0.35"], "dipole_D": 0.83, "symmetry_number": 3}, "GeH3": {"spin": "doublet", "dipole_D": 0.02, "symmetry_number": 3}, "SiHCl2": {"spin": "doublet", "dipole_D": 1.08, "symmetry_number": 1}, "GeH3Cl": {"spin": "singlet", "reacting_bonds": ["Ge–Cl 2.15 Å, order 1.01"], "charges_e": ["Ge +0.33"], "dipole_D": 2.04, "symmetry_number": 3}}, "reaction_enthalpy_at_298_K_kJ_mol": {"ωB97M-V": 60.5, "PW6B95-D3(BJ)": 47.5, "PBE0-D3(BJ)": 47.0, "r²SCAN-D4": 48.8, "CCSD(T)": 55.1, "range": "13.5 kJ/mol, 26% of their mean size", "signs": "agree"}, "of_which_zero_point_kJ_mol": 3.7, "reaction_entropy_at_298_K_J_mol_K": 16.6, "ωB97M-V_reaction_free_energy_at_1_bar_kJ_mol": {"100 °C": 54.3, "200 °C": 52.7, "300 °C": 51.2, "400 °C": 49.6}, "paths": [{"whole_spin": "doublet", "tries": 216, "path": "The lowest found. A lower one may exist.", "stages": [{"saddle_between": "the reactants' complex and the products' complex, by descents in DFT", "imaginary_mode_cm-1": "405i", "enthalpy_over_the_free_reactants_at_298_K_kJ_mol": {"ωB97M-V": 96.9, "PW6B95-D3(BJ)": 74.8, "PBE0-D3(BJ)": 70.3, "r²SCAN-D4": 67.8, "CCSD(T)": 97.5, "range": "29.7 kJ/mol, 36% of their mean size", "signs": "agree"}, "of_which_zero_point_kJ_mol": 1.4, "entropy_at_298_K_J_mol_K": -116.2, "parting": ["Si–Cl 2.40 Å, order 0.61"], "forming": ["Ge–Cl 2.38 Å, order 0.62"], "other_bonds_between_the_two": ["Si–Ge 4.78 Å, order 0.15"], "charge_on_the_first_reactants_atoms_e": -0.12, "spin_on_them": 0.62, "structure_Å": "Cl 0.00 0.00 0.00; Si -0.79 -2.24 0.38; H -0.80 -2.99 -0.89; Cl -2.70 -2.20 1.12; Cl 0.44 -3.21 1.69; Ge 0.79 2.19 -0.48; H 1.73 2.59 0.67; H 1.52 2.12 -1.82; H -0.44 3.10 -0.55"}]}], "rates": {"°C": [100, 200, 300, 400], "log10_rate_constant_cm3_per_molecule_and_s": {"ωB97M-V": [-26.1, -23.2, -21.3, -20.0], "PW6B95-D3(BJ)": [-23.0, -20.8, -19.3, -18.2], "PBE0-D3(BJ)": [-22.4, -20.3, -18.9, -17.9], "r²SCAN-D4": [-22.1, -20.0, -18.7, -17.7], "CCSD(T)": [-26.2, -23.3, -21.4, -20.0], "range": [4.1, 3.3, 2.7, 2.3]}, "ωB97M-V_log10_chance_per_collision": [-16.6, -13.8, -11.9, -10.6], "ωB97M-V_limited_at_300_°C_by": "a saddle", "ωB97M-V_tunnelling_factor_at_the_highest_saddle": [1.1, 1.1, 1.0, 1.0]}, "run_times": ["search over shapes, conformers and spins, with the learned potential OrbMol-v2, 4 runs (4 to 5 atoms): 11 to 15 s each on 4 vCPUs (AMD EPYC, Intel Xeon).", "ωB97X-D3(BJ) relaxations and vibrations, and single points in four functionals, in PySCF (5 atoms): 83 s on 8 vCPUs (Intel Xeon).", "ωB97X-D3(BJ) relaxations and vibrations, and single points in four functionals, in PySCF, 3 runs (4 to 5 atoms): 32 to 82 s each on 4 vCPUs (AMD EPYC).", "search for a reaction's path, with the learned potential OrbMol-v2, 2 runs (9 atoms): 136 to 236 s each on 16 vCPUs (AMD EPYC).", "ωB97X-D3(BJ) saddle search and vibrations, and single points in four functionals, in PySCF (9 atoms): 1,935 s on 8 vCPUs (AMD EPYC).", "CCSD(T) in a triple-zeta basis, and MP2 in that and a quadruple-zeta one, in PySCF (9 atoms): 3,570 s on 16 vCPUs (AMD EPYC).", "CCSD(T) in a triple-zeta basis, and MP2 in that and a quadruple-zeta one, in PySCF, 4 runs (4 to 5 atoms): 41 to 143 s each on 4 vCPUs (AMD EPYC)."]}